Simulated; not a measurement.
{"formula": "AlW4S8", "space_group": "F-43m", "property": "plasma frequency and Fermi velocity", "method": {"name": "r²SCAN", "program": "The DFT code and BoltzTraP2 26.3.1", "known_error": "In our tests on 28 metals, its plasma frequencies missed the measured ones by 13% in the median and were mostly too high, most of all in the magnets Fe and FeSn, at 1.7 and 2.6 times the measured."}, "notes": ["BoltzTraP2 interpolated the bands from 104 irreducible k-points. The sums over the Fermi surface are at 300 K, without spin–orbit coupling. The plasma frequency is Drude's, unscreened. All electrons are taken to have one mean free path λ, which isn't calculated. Correlations that make electrons heavier are left out.", "These are the figures of the magnetic order that is given, and can change much with that order."], "caution": "The crystal's structure or ground state is in some doubt; see the notes after the results.", "values": {"plasma_frequency_eV": 1.03, "rms_fermi_velocity_1e5_m_per_s": 1.06, "resistivity_times_mean_free_path_1e-16_ohm_m2": 51.2, "spin_polarisation_of_current_percent": -100}, "structure": {"cell": {"a": 9.76}, "sites": [["Al", "4a", 0, 0, 0], ["W", "16e", 0.3982, 0.3982, 0.3982], ["S", "16e", 0.1345, 0.1345, 0.1345], ["S", "16e", 0.6344, 0.6344, 0.6344]], "relaxed_in": "r²SCAN", "starting_structure": "a guess, made by putting other elements into a known structure and scaling its cell"}, "ground_state": {"method": "r²SCAN", "program": "dft", "energy_above_hull_meV_per_atom": 72, "magnetic_order": "ferromagnetic"}, "notes_on_the_results": {"notes": ["The mean plasma frequency is 0.04 eV for the majority spin and 1.03 eV for the minority spin, which add in squares. In these sums the two spins have 0.00 and 0.65 states per eV and atom. With one relaxation time, the current's spin polarisation is 100%, in favour of the minority spin.", "The remaining notes are on the crystal's structure and ground state.", "DFT often gives a metal weak moments that the real one lacks, so this one's may not be real.", "The ground state's Fermi level lies about 0.1 eV below a gap of about 1.4 eV, with 1 hole between them for every 13 atoms."]}, "run_times": {"this_property": ["r²SCAN single point with band energies, 5 runs (13 atoms, 7×7×7 k-mesh, spin-polarised): from 12 s (bands at 20 k-points) to 68 s (bands at 320 k-points) on 16 vCPUs (AMD EPYC), summing to 2.7 min.", "BoltzTraP2, band interpolation and Boltzmann transport, 3 runs (13 atoms, 6 bands): from 4 s (20 irreducible k-points) to 4 s (104 irreducible k-points) on 4 vCPUs (AMD EPYC), summing to 12 s.", "Together these used 44 vCPU-minutes."]}}